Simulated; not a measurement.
{"series": "A film of a tetragonal (P4₂/nmc) fluorite-type crystal (100), 8 cation planes thick, at the polar bulk's lattice, between RuAl(110) electrodes", "what_changes": "the film", "about": "These values are gathered from the members' own records, and the series may have further members that aren't given here. A pair of members is compared in the methods that have both. The methods disagree on it if two put it in opposite orders, each by more than any stated margin, and it's otherwise too close to tell if one is within that margin. Signs are counted likewise. A percentage is null where the mean size is within the margin. Agreement between methods doesn't show that they're right.", "quantities": [{"quantity": "the mean of the two faces' electron barriers, with HSE06's band edges, in eV", "methods_and_checks": ["Each is a shorted, periodic stack at 0 K, relaxed in r²SCAN+rVV10 in VASP from one domain, with interfaces that the learned potential PET-MAD proposed. The other methods are single points on that structure. The electrodes are strained onto the film, by amounts and in cells that can differ between members. An alloy is one ordered arrangement. A stack with an electrode of pure Fe, Co or Ni has collinear spin, and any other has no spin, even if it's magnetic. A barrier is the distance from the Fermi level to the film's band edge, extrapolated to its outermost cations along the straight line of the electrostatic potential at its middle's atoms, whose slope is the field. In a polar (001) fluorite that line is fitted with a tail from each face, which falls to 31% a plane, so its field is the one that the middle would have without the faces' distortions. The values with HSE06's edges are r²SCAN+rVV10's, moved by HSE06's shift of the edge in the film's bulk, so for one bulk their changes are r²SCAN+rVV10's own. These ideal interfaces miss our marks against measured ones, which are rough, oxidised and full of defects. Our 52 barriers with HSE06's edges are a mean of 0.6 eV (28%) off, counting three that we couldn't calculate as wholly wrong, and their changes between electrodes 0.47 eV (94%), with 71% of signs right. In GaN the Fermi level always came out too near the valence band, by up to 1.2 eV. In our own tests, HSE06 in the whole stack differed from its edges alone by a mean of 0.15 eV, and by up to 0.7 (25%). An electrode twice as thick moved two stacks' barriers by up to 0.07 eV (3%), and Quantum ESPRESSO matched VASP's PBEsol barriers to a mean of 0.01 eV (under 1%). Faces of nearly the same energy can have very different barriers, and the search can miss a lower one. Between HfO₂, Hf₀.₅Zr₀.₅O₂ and ZrO₂ on one electrode, beyond the usual shift between those films, 30% of the barriers differed by over 0.25 eV (14% of their mean), and the worst by 2.5 eV, which can reverse the change on switching. So such a difference may come from the face that was found, and not from the film or electrode."], "members": [{"member": "Hf₀.₅Zr₀.₅O₂", "note": "Its cell has 79 Å², with an electrode strained by up to 3%.", "HSE06's edges on r²SCAN+rVV10's line-up": 1.74}, {"member": "ZrO₂", "note": "Its cell has 80 Å², with an electrode strained by up to 4%.", "HSE06's edges on r²SCAN+rVV10's line-up": 1.56}]}, {"quantity": "the mean of the two faces' electron barriers, in eV", "methods_and_checks": ["Each is a shorted, periodic stack at 0 K, relaxed in r²SCAN+rVV10 in VASP from one domain, with interfaces that the learned potential PET-MAD proposed. The other methods are single points on that structure. The electrodes are strained onto the film, by amounts and in cells that can differ between members. An alloy is one ordered arrangement. A stack with an electrode of pure Fe, Co or Ni has collinear spin, and any other has no spin, even if it's magnetic. A barrier is the distance from the Fermi level to the film's band edge, extrapolated to its outermost cations along the straight line of the electrostatic potential at its middle's atoms, whose slope is the field. In a polar (001) fluorite that line is fitted with a tail from each face, which falls to 31% a plane, so its field is the one that the middle would have without the faces' distortions. These ideal interfaces miss our marks against measured ones, which are rough, oxidised and full of defects. Our 52 barriers with HSE06's edges are a mean of 0.6 eV (28%) off, counting three that we couldn't calculate as wholly wrong, and their changes between electrodes 0.47 eV (94%), with 71% of signs right. In GaN the Fermi level always came out too near the valence band, by up to 1.2 eV. In our own tests, HSE06 in the whole stack differed from its edges alone by a mean of 0.15 eV, and by up to 0.7 (25%). An electrode twice as thick moved two stacks' barriers by up to 0.07 eV (3%), and Quantum ESPRESSO matched VASP's PBEsol barriers to a mean of 0.01 eV (under 1%). Faces of nearly the same energy can have very different barriers, and the search can miss a lower one. Between HfO₂, Hf₀.₅Zr₀.₅O₂ and ZrO₂ on one electrode, beyond the usual shift between those films, 30% of the barriers differed by over 0.25 eV (14% of their mean), and the worst by 2.5 eV, which can reverse the change on switching. So such a difference may come from the face that was found, and not from the film or electrode."], "members": [{"member": "Hf₀.₅Zr₀.₅O₂", "note": "Its cell has 79 Å², with an electrode strained by up to 3%.", "r²SCAN+rVV10": 1.3, "PBEsol": 1.07, "LDA": 1.0, "RPBE": 1.12, "TASK": 1.58}, {"member": "ZrO₂", "note": "Its cell has 80 Å², with an electrode strained by up to 4%.", "r²SCAN+rVV10": 1.14, "PBEsol": 0.91, "LDA": 0.85, "RPBE": 0.96, "TASK": 1.41}], "agreement": {"margin": 0.05, "all methods": {"on_each_member's_sign": {"agree": 2, "disagree": 0}, "on_each_pair's_order": {"agree": 1, "disagree": 0}}, "PBEsol against r²SCAN+rVV10": {"on_each_member's_sign": {"agree": 2, "disagree": 0}, "on_each_pair's_order": {"agree": 1, "disagree": 0}, "mean_difference": -0.23, "mean_absolute_difference_as_percent_of_the_mean_size": 18.9, "mean_absolute_difference_in_changes_between_members_as_percent_of_their_mean_size": 0.0}, "LDA against r²SCAN+rVV10": {"on_each_member's_sign": {"agree": 2, "disagree": 0}, "on_each_pair's_order": {"agree": 1, "disagree": 0}, "mean_difference": -0.295, "mean_absolute_difference_as_percent_of_the_mean_size": 24.2, "mean_absolute_difference_in_changes_between_members_as_percent_of_their_mean_size": 6.3}, "RPBE against r²SCAN+rVV10": {"on_each_member's_sign": {"agree": 2, "disagree": 0}, "on_each_pair's_order": {"agree": 1, "disagree": 0}, "mean_difference": -0.18, "mean_absolute_difference_as_percent_of_the_mean_size": 14.8, "mean_absolute_difference_in_changes_between_members_as_percent_of_their_mean_size": 0.0}, "TASK against r²SCAN+rVV10": {"on_each_member's_sign": {"agree": 2, "disagree": 0}, "on_each_pair's_order": {"agree": 1, "disagree": 0}, "mean_difference": 0.275, "mean_absolute_difference_as_percent_of_the_mean_size": 22.5, "mean_absolute_difference_in_changes_between_members_as_percent_of_their_mean_size": 6.2}}}, {"quantity": "the energy over the polar capacitor's, in meV per formula unit", "methods_and_checks": ["Each is a shorted, periodic stack at 0 K, relaxed in r²SCAN+rVV10 in VASP from one domain, with interfaces that the learned potential PET-MAD proposed. The other methods are single points on that structure. The electrodes are strained onto the film, by amounts and in cells that can differ between members. An alloy is one ordered arrangement. A stack with an electrode of pure Fe, Co or Ni has collinear spin, and any other has no spin, even if it's magnetic. These energies have no measured values to be checked against. Faces of nearly the same energy can have very different barriers, and the search can miss a lower one. Between HfO₂, Hf₀.₅Zr₀.₅O₂ and ZrO₂ on one electrode, beyond the usual shift between those films, 30% of the barriers differed by over 0.25 eV (14% of their mean), and the worst by 2.5 eV, which can reverse the change on switching. So such a difference may come from the face that was found, and not from the film or electrode."], "members": [{"member": "Hf₀.₅Zr₀.₅O₂", "note": "Its cell has 79 Å², with an electrode strained by up to 3%.", "r²SCAN+rVV10": 58.38, "PBEsol": 55.86, "LDA": 48.87, "RPBE": 66.07}, {"member": "ZrO₂", "note": "Its cell has 80 Å², with an electrode strained by up to 4%.", "r²SCAN+rVV10": 23.46, "PBEsol": 29.17, "LDA": 18.64, "RPBE": 45.54}], "agreement": {"margin": 3.0, "all methods": {"on_each_member's_sign": {"agree": 2, "disagree": 0}, "on_each_pair's_order": {"agree": 1, "disagree": 0}}, "PBEsol against r²SCAN+rVV10": {"on_each_member's_sign": {"agree": 2, "disagree": 0}, "on_each_pair's_order": {"agree": 1, "disagree": 0}, "mean_difference": 1.59, "mean_absolute_difference_as_percent_of_the_mean_size": 10.1, "mean_absolute_difference_in_changes_between_members_as_percent_of_their_mean_size": 23.6}, "LDA against r²SCAN+rVV10": {"on_each_member's_sign": {"agree": 2, "disagree": 0}, "on_each_pair's_order": {"agree": 1, "disagree": 0}, "mean_difference": -7.17, "mean_absolute_difference_as_percent_of_the_mean_size": 17.5, "mean_absolute_difference_in_changes_between_members_as_percent_of_their_mean_size": 13.4}, "RPBE against r²SCAN+rVV10": {"on_each_member's_sign": {"agree": 2, "disagree": 0}, "on_each_pair's_order": {"agree": 1, "disagree": 0}, "mean_difference": 14.9, "mean_absolute_difference_as_percent_of_the_mean_size": 36.4, "mean_absolute_difference_in_changes_between_members_as_percent_of_their_mean_size": 41.2}}}]}